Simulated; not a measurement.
{"formula": "Lu3PO3", "space_group": "C2/m", "property": "band gap", "method": {"name": "HSE06, without phonons or spin–orbit coupling, but for the values that name the coupling", "program": "dft", "known_error": "In our tests on 150 semiconductors to which it gave 1 to 4 eV, HSE06 missed the measured gap by 0.3 eV on average, and was up to about 1 eV too narrow in ionic ones."}, "notes": ["HSE06's band edges were sought on its k-mesh, at points where the ground state's bands lie at or near their edges, and where its own levels pointed to a narrower gap. So a place that symmetry doesn't fix is usually taken from those bands, and is only rough.", "Coordinates of k are in the reciprocal axes of the conventional cell."], "structure": {"cell": {"a": 12.49, "b": 3.599, "c": 11.309, "beta": 118.66}, "sites": [["Lu", "4i", 0.112, 0, 0.4418], ["Lu", "4i", 0.1253, 0, 0.8895], ["Lu", "4i", 0.3278, 0, 0.7849], ["P", "4i", 0.3828, 0, 0.3162], ["O", "4i", 0.0676, 0, 0.1981], ["O", "4i", 0.3102, 0, 0.589], ["O", "4i", 0.3361, 0, 0.9853]], "relaxed_in": "r²SCAN", "starting_structure": "a guess, made by putting other elements into a known structure and scaling its cell"}, "values": {"band_gap_eV": 1.97, "gap_type": "indirect", "valence_top_at": "zone-boundary point k = (0, 0, 0.5)", "conduction_bottom_at": "near k = (0, 0.44, 0)", "least_direct_gap_eV": 2.31, "least_direct_gap_at": "zone-boundary point k = (1, 0, 0)", "band_gap_with_spin_orbit_eV": 1.93}, "ground_state": {"method": "r²SCAN", "program": "dft", "energy_above_hull_meV_per_atom": 110, "band_gap_eV": 1.57, "magnetic_order": "none"}, "notes_on_the_results": {"notes": ["The gap with spin–orbit coupling is HSE06's, less the 0.04 eV that the coupling takes from the gap in r²SCAN on this structure."]}, "run_times": {"this_property": ["HSE06 single point with band energies (14 atoms, 54 k-points, bands at 6 k-points): 18 s on 16 vCPUs (AMD EPYC).", "r²SCAN+SOC single point with band energies (14 atoms, 54 k-points, with a search for the band edges over many further k-points): 36 s on 16 vCPUs (Intel Xeon).", "Together these used 14 vCPU-minutes.", "Of these, the runs added for a study of the band edges with spin–orbit coupling (methods run: r²SCAN+SOC) used 9.6 vCPU-minutes.", "A calculation may also rest on runs that weren't added for it."]}}